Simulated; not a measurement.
{"series": "Adsorption of ZrCl4 on GaN(10-10)", "what_changes": "how the surface is ended", "about": "These values are gathered from the members' own records, and the series may have further members that aren't given here. A pair of members is compared in the methods that have both. The methods disagree on it if two put it in opposite orders, each by more than any stated margin, and it's otherwise too close to tell if one is within that margin. Signs are counted likewise. A percentage is null where the mean size is within the margin. Agreement between methods doesn't show that they're right.", "quantities": [{"quantity": "adsorption energy, in eV", "methods_and_checks": ["Plane-wave PAW DFT, with one adsorbate in a periodic slab's cell. A learned potential proposed the poses, r²SCAN+rVV10 relaxed the best, and the other functionals took its lowest structure, which they relaxed again on metals and left as it was elsewhere, so another form may be lower in them. Each value is for the lowest structure found in which the adsorbate stays whole, counted from the clean slab and the free adsorbate, and is negative for binding. A member that reacted in every start, or in effect in its lowest structure, is missing. Reactions weren't searched for and no barrier was calculated, so a member with no remark on a lower product may be only metastable too. Members can also differ in their cell, as each one's coverage shows, and unlike surfaces in their slab's thickness and in how fully they're ended."], "members": [{"member": "bare GaN(10-10)", "note": "1.0 per nm²; Zr bonded to the surface's N at 2.10 Å; its class is unchecked against measurements", "r²SCAN+rVV10": -4.14, "rev-vdW-DF2": -3.59, "RPBE-D3": -3.53, "HSE06-D3": -4.55, "ωB97M-V": -4.31}, {"member": "GaN(10-10), with one F on each top Ga and one H on each top N", "note": "1.0 per nm²; Zr bonded to the surface's F at 2.29 Å, hydrogen-bonded; the search also met a lower product of a reaction, at -1.71 eV in r²SCAN+rVV10; its class is unchecked against measurements", "r²SCAN+rVV10": -1.68, "rev-vdW-DF2": -1.32, "RPBE-D3": -1.23, "HSE06-D3": -1.75, "ωB97M-V": -1.78}, {"member": "GaN(10-10), with one NH₂ on each top Ga and one H on each top N", "note": "1.0 per nm²; Zr bonded to the surface's N at 2.35 Å, hydrogen-bonded; its class is unchecked against measurements", "r²SCAN+rVV10": -2.38, "rev-vdW-DF2": -2.0, "RPBE-D3": -2.14, "HSE06-D3": -2.58, "ωB97M-V": -2.54}, {"member": "GaN(10-10), with one OH on each top Ga and one H on each top N", "note": "1.0 per nm²; Zr bonded to the surface's O at 2.25 Å, hydrogen-bonded; its class is unchecked against measurements", "r²SCAN+rVV10": -2.49, "rev-vdW-DF2": -2.11, "RPBE-D3": -2.02, "HSE06-D3": -2.61, "ωB97M-V": -2.67}], "agreement": {"margin": 0.05, "all methods": {"on_each_member's_sign": {"agree": 4, "disagree": 0}, "on_each_pair's_order": {"agree": 5, "disagree": 1}}, "rev-vdW-DF2 against r²SCAN+rVV10": {"on_each_member's_sign": {"agree": 4, "disagree": 0}, "on_each_pair's_order": {"agree": 6, "disagree": 0}, "mean_difference": 0.417, "mean_absolute_difference_as_percent_of_the_mean_size": 15.6, "mean_absolute_difference_in_changes_between_members_as_percent_of_their_mean_size": 7.6}, "RPBE-D3 against r²SCAN+rVV10": {"on_each_member's_sign": {"agree": 4, "disagree": 0}, "on_each_pair's_order": {"agree": 5, "disagree": 1}, "mean_difference": 0.442, "mean_absolute_difference_as_percent_of_the_mean_size": 16.6, "mean_absolute_difference_in_changes_between_members_as_percent_of_their_mean_size": 15.1}, "HSE06-D3 against r²SCAN+rVV10": {"on_each_member's_sign": {"agree": 4, "disagree": 0}, "on_each_pair's_order": {"agree": 5, "disagree": 0, "too_close_to_tell": 1}, "mean_difference": -0.2, "mean_absolute_difference_as_percent_of_the_mean_size": 7.5, "mean_absolute_difference_in_changes_between_members_as_percent_of_their_mean_size": 14.7}, "ωB97M-V against r²SCAN+rVV10": {"on_each_member's_sign": {"agree": 4, "disagree": 0}, "on_each_pair's_order": {"agree": 6, "disagree": 0}, "mean_difference": -0.152, "mean_absolute_difference_as_percent_of_the_mean_size": 5.7, "mean_absolute_difference_in_changes_between_members_as_percent_of_their_mean_size": 3.3}}}]}